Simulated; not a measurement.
{"series": "Reactions of Si(CH3)3(N(CH3)2) in the gas: exchange at Si–CH3", "what_changes": "the other molecule", "about": "These values are gathered from the members' own records, and the series may have further members that aren't given here. A pair of members is compared in the methods that have both. The methods disagree on it if two put it in opposite orders, each by more than any stated margin, and it's otherwise too close to tell if one is within that margin. Signs are counted likewise. A percentage is null where the mean size is within the margin. Agreement between methods doesn't show that they're right.", "quantities": [{"quantity": "the reaction's enthalpy at 298 K, in kJ/mol", "methods_and_checks": ["Single points in def2-TZVPD in PySCF, on ωB97X-D3(BJ) structures (or in a few cases ωB97X-V's) that the learned potential OrbMol-v2 proposed, with harmonic thermal terms. Each is one reaction of free molecules in the gas, which was listed by rule, and the pair may react faster in another way. Against measurements on small molecules, ωB97M-V missed three of our five marks. Its reaction enthalpies are off by 7 kJ/mol on average (8%) in 27 cases with no transition metal, which passed, and by 20 (24%) in 14 with one, which missed. Its 16 rates of abstraction are off threefold on average, which passed. Its 12 other rates are off twentyfold, and their changes between like cases by 106%, which missed. The worst are its only two of transition metals: Ti(NMe2)4 with NH3 is ten million times too slow, for no known reason, and Fe(CO)4 with H2, which changes spin, 20,000 times too fast. Its 20 activation energies are off by 7 kJ/mol (42%), which missed. In that order CCSD(T), which lacks that Ti case, is off by 6%, 16%, elevenfold, eightfold and 21%. Four more cases have no calculated rate. Nearly all the rates are of silanes and germanes, and none is of Mo, W, Ru, Rh or Ir, nor of an exchange between centres, a silylation, an addition to an oxo or a transfer of O."], "members": [{"member": "Si(CH3)3(N(CH3)2) + AlCl3 → SiCl(CH3)2(N(CH3)2) + Al(CH3)Cl2", "note": "Its own record has doubts.", "ωB97M-V": 14.6, "PW6B95-D3(BJ)": 14.4, "PBE0-D3(BJ)": 14.4, "r²SCAN-D4": 16.8}, {"member": "Si(CH3)3(N(CH3)2) + AlH3 → SiH(CH3)2(N(CH3)2) + AlH2(CH3)", "ωB97M-V": 3.5, "PW6B95-D3(BJ)": 0.6, "PBE0-D3(BJ)": 2.0, "r²SCAN-D4": 0.8}, {"member": "Si(CH3)3(N(CH3)2) + BH3 → SiH(CH3)2(N(CH3)2) + BH2CH3", "ωB97M-V": -8.2, "PW6B95-D3(BJ)": -12.2, "PBE0-D3(BJ)": -12.2, "r²SCAN-D4": -11.8}, {"member": "Si(CH3)3(N(CH3)2) + CH3C(O)OH → Si(CH3)2(N(CH3)2)(OC(CH3)(O)) + CH4", "ωB97M-V": -120.4, "PW6B95-D3(BJ)": -122.6, "PBE0-D3(BJ)": -111.3, "r²SCAN-D4": -120.5}, {"member": "Si(CH3)3(N(CH3)2) + CH3CH2OH → Si(CH3)2(N(CH3)2)(OCH2CH3) + CH4", "ωB97M-V": -121.5, "PW6B95-D3(BJ)": -122.7, "PBE0-D3(BJ)": -113.9, "r²SCAN-D4": -123.4}, {"member": "Si(CH3)3(N(CH3)2) + CH3OH → Si(CH3)2(N(CH3)2)(OCH3) + CH4", "ωB97M-V": -120.9, "PW6B95-D3(BJ)": -122.5, "PBE0-D3(BJ)": -113.6, "r²SCAN-D4": -123.5}, {"member": "Si(CH3)3(N(CH3)2) + CH3SH → Si(CH3)2(N(CH3)2)(SCH3) + CH4", "ωB97M-V": -71.6, "PW6B95-D3(BJ)": -77.5, "PBE0-D3(BJ)": -75.5, "r²SCAN-D4": -76.0}, {"member": "Si(CH3)3(N(CH3)2) + GeH4 → SiH(CH3)2(N(CH3)2) + GeH3CH3", "ωB97M-V": 21.1, "PW6B95-D3(BJ)": 18.2, "PBE0-D3(BJ)": 19.4, "r²SCAN-D4": 21.0}, {"member": "Si(CH3)3(N(CH3)2) + HBr → SiBr(CH3)2(N(CH3)2) + CH4", "ωB97M-V": -119.6, "PW6B95-D3(BJ)": -124.2, "PBE0-D3(BJ)": -121.1, "r²SCAN-D4": -122.9}, {"member": "Si(CH3)3(N(CH3)2) + HCOOH → Si(CH3)2(N(CH3)2)(OCHO) + CH4", "ωB97M-V": -121.4, "PW6B95-D3(BJ)": -124.0, "PBE0-D3(BJ)": -112.8, "r²SCAN-D4": -122.0}, {"member": "Si(CH3)3(N(CH3)2) + HCl → SiCl(CH3)2(N(CH3)2) + CH4", "ωB97M-V": -122.7, "PW6B95-D3(BJ)": -126.8, "PBE0-D3(BJ)": -122.1, "r²SCAN-D4": -126.2}, {"member": "Si(CH3)3(N(CH3)2) + HI → SiI(CH3)2(N(CH3)2) + CH4", "ωB97M-V": -107.2, "PW6B95-D3(BJ)": -113.7, "PBE0-D3(BJ)": -112.5, "r²SCAN-D4": -111.7}, {"member": "Si(CH3)3(N(CH3)2) + N2H4 → Si(CH3)2(N(CH3)2)(NHNH2) + CH4", "ωB97M-V": -71.6, "PW6B95-D3(BJ)": -72.9, "PBE0-D3(BJ)": -68.1, "r²SCAN-D4": -74.0}, {"member": "Si(CH3)3(N(CH3)2) + PH3 → CH3N(CH3)Si(CH3)2PH2 + CH4", "ωB97M-V": -21.8, "PW6B95-D3(BJ)": -29.5, "PBE0-D3(BJ)": -31.9, "r²SCAN-D4": -30.2}, {"member": "Si(CH3)3(N(CH3)2) + Si2H6 → CH3N(CH3)Si(CH3)2SiH3 + SiH3CH3", "ωB97M-V": 10.9, "PW6B95-D3(BJ)": 8.6, "PBE0-D3(BJ)": 8.6, "r²SCAN-D4": 9.6}, {"member": "Si(CH3)3(N(CH3)2) + Si2H6 → SiH(CH3)2(N(CH3)2) + CH3SiH2SiH3", "ωB97M-V": 8.7, "PW6B95-D3(BJ)": 6.4, "PBE0-D3(BJ)": 6.8, "r²SCAN-D4": 7.9}, {"member": "Si(CH3)3(N(CH3)2) + SiCl(CH3)3 → SiCl(CH3)2(N(CH3)2) + Si(CH3)4", "ωB97M-V": -8.6, "PW6B95-D3(BJ)": -8.9, "PBE0-D3(BJ)": -8.7, "r²SCAN-D4": -8.7}, {"member": "Si(CH3)3(N(CH3)2) + SiH2Cl2 → SiCl(CH3)2(N(CH3)2) + SiH2ClCH3", "ωB97M-V": -35.5, "PW6B95-D3(BJ)": -35.7, "PBE0-D3(BJ)": -35.9, "r²SCAN-D4": -35.6}, {"member": "Si(CH3)3(N(CH3)2) + SiH3N(CH3)2 → Si(CH3)2(N(CH3)2)2 + SiH3CH3", "ωB97M-V": -19.7, "PW6B95-D3(BJ)": -20.1, "PBE0-D3(BJ)": -19.7, "r²SCAN-D4": -19.9}, {"member": "Si(CH3)3(N(CH3)2) + SiH4 → CH3N(CH3)Si(CH3)2SiH3 + CH4", "ωB97M-V": 12.5, "PW6B95-D3(BJ)": 0.8, "PBE0-D3(BJ)": -3.5, "r²SCAN-D4": 1.3}, {"member": "Si(CH3)3(N(CH3)2) + Zn(C2H5)2 → Si(CH2CH3)(CH3)2(N(CH3)2) + Zn(C2H5)(CH3)", "ωB97M-V": -11.9, "PW6B95-D3(BJ)": -10.8, "PBE0-D3(BJ)": -10.5, "r²SCAN-D4": -9.7}], "agreement": {"margin": 4.0, "all methods": {"on_each_member's_sign": {"agree": 19, "disagree": 0, "too_close_to_tell": 2}, "on_each_pair's_order": {"agree": 178, "disagree": 1, "too_close_to_tell": 31}}, "PW6B95-D3(BJ) against ωB97M-V": {"on_each_member's_sign": {"agree": 19, "disagree": 0, "too_close_to_tell": 2}, "on_each_pair's_order": {"agree": 183, "disagree": 0, "too_close_to_tell": 27}, "mean_difference": -3.04, "mean_absolute_difference_as_percent_of_the_mean_size": 5.7, "mean_absolute_difference_in_changes_between_members_as_percent_of_their_mean_size": 5.0}, "PBE0-D3(BJ) against ωB97M-V": {"on_each_member's_sign": {"agree": 19, "disagree": 0, "too_close_to_tell": 2}, "on_each_pair's_order": {"agree": 179, "disagree": 1, "too_close_to_tell": 30}, "mean_difference": -0.514, "mean_absolute_difference_as_percent_of_the_mean_size": 7.5, "mean_absolute_difference_in_changes_between_members_as_percent_of_their_mean_size": 10.1}, "r²SCAN-D4 against ωB97M-V": {"on_each_member's_sign": {"agree": 19, "disagree": 0, "too_close_to_tell": 2}, "on_each_pair's_order": {"agree": 184, "disagree": 0, "too_close_to_tell": 26}, "mean_difference": -2.26, "mean_absolute_difference_as_percent_of_the_mean_size": 4.9, "mean_absolute_difference_in_changes_between_members_as_percent_of_their_mean_size": 5.3}}}, {"quantity": "the enthalpy of the fastest path's highest saddle over the free reactants at 298 K, in kJ/mol", "methods_and_checks": ["Single points in def2-TZVPD in PySCF, on ωB97X-D3(BJ) structures (or in a few cases ωB97X-V's) that the learned potential OrbMol-v2 proposed, with harmonic thermal terms. Each is one reaction of free molecules in the gas, which was listed by rule, and the pair may react faster in another way. Against measurements on small molecules, ωB97M-V missed three of our five marks. Its reaction enthalpies are off by 7 kJ/mol on average (8%) in 27 cases with no transition metal, which passed, and by 20 (24%) in 14 with one, which missed. Its 16 rates of abstraction are off threefold on average, which passed. Its 12 other rates are off twentyfold, and their changes between like cases by 106%, which missed. The worst are its only two of transition metals: Ti(NMe2)4 with NH3 is ten million times too slow, for no known reason, and Fe(CO)4 with H2, which changes spin, 20,000 times too fast. Its 20 activation energies are off by 7 kJ/mol (42%), which missed. In that order CCSD(T), which lacks that Ti case, is off by 6%, 16%, elevenfold, eightfold and 21%. Four more cases have no calculated rate. Nearly all the rates are of silanes and germanes, and none is of Mo, W, Ru, Rh or Ir, nor of an exchange between centres, a silylation, an addition to an oxo or a transfer of O."], "members": [{"member": "Si(CH3)3(N(CH3)2) + AlCl3 → SiCl(CH3)2(N(CH3)2) + Al(CH3)Cl2", "note": "Its own record has doubts.", "ωB97M-V": 51.8, "PW6B95-D3(BJ)": 43.5, "PBE0-D3(BJ)": 54.0, "r²SCAN-D4": 53.7}, {"member": "Si(CH3)3(N(CH3)2) + AlH3 → SiH(CH3)2(N(CH3)2) + AlH2(CH3)", "ωB97M-V": 66.5, "PW6B95-D3(BJ)": 53.6, "PBE0-D3(BJ)": 54.4, "r²SCAN-D4": 55.2}, {"member": "Si(CH3)3(N(CH3)2) + BH3 → SiH(CH3)2(N(CH3)2) + BH2CH3", "ωB97M-V": 32.5, "PW6B95-D3(BJ)": 24.3, "PBE0-D3(BJ)": 19.1, "r²SCAN-D4": 23.5}, {"member": "Si(CH3)3(N(CH3)2) + CH3C(O)OH → Si(CH3)2(N(CH3)2)(OC(CH3)(O)) + CH4", "ωB97M-V": 147.2, "PW6B95-D3(BJ)": 145.2, "PBE0-D3(BJ)": 142.2, "r²SCAN-D4": 131.3}, {"member": "Si(CH3)3(N(CH3)2) + CH3CH2OH → Si(CH3)2(N(CH3)2)(OCH2CH3) + CH4", "ωB97M-V": 171.4, "PW6B95-D3(BJ)": 173.0, "PBE0-D3(BJ)": 169.2, "r²SCAN-D4": 160.9}, {"member": "Si(CH3)3(N(CH3)2) + CH3OH → Si(CH3)2(N(CH3)2)(OCH3) + CH4", "ωB97M-V": 172.0, "PW6B95-D3(BJ)": 173.2, "PBE0-D3(BJ)": 169.6, "r²SCAN-D4": 160.5}, {"member": "Si(CH3)3(N(CH3)2) + CH3SH → Si(CH3)2(N(CH3)2)(SCH3) + CH4", "ωB97M-V": 201.1, "PW6B95-D3(BJ)": 191.7, "PBE0-D3(BJ)": 182.9, "r²SCAN-D4": 180.1}, {"member": "Si(CH3)3(N(CH3)2) + GeH4 → SiH(CH3)2(N(CH3)2) + GeH3CH3", "ωB97M-V": 315.6, "PW6B95-D3(BJ)": 302.9, "PBE0-D3(BJ)": 301.3, "r²SCAN-D4": 302.5}, {"member": "Si(CH3)3(N(CH3)2) + HBr → SiBr(CH3)2(N(CH3)2) + CH4", "ωB97M-V": 107.4, "PW6B95-D3(BJ)": 102.2, "PBE0-D3(BJ)": 94.5, "r²SCAN-D4": 92.2}, {"member": "Si(CH3)3(N(CH3)2) + HCOOH → Si(CH3)2(N(CH3)2)(OCHO) + CH4", "ωB97M-V": 147.8, "PW6B95-D3(BJ)": 144.7, "PBE0-D3(BJ)": 142.4, "r²SCAN-D4": 131.6}, {"member": "Si(CH3)3(N(CH3)2) + HCl → SiCl(CH3)2(N(CH3)2) + CH4", "ωB97M-V": 120.9, "PW6B95-D3(BJ)": 116.0, "PBE0-D3(BJ)": 110.8, "r²SCAN-D4": 106.5}, {"member": "Si(CH3)3(N(CH3)2) + HI → SiI(CH3)2(N(CH3)2) + CH4", "ωB97M-V": 107.0, "PW6B95-D3(BJ)": 100.7, "PBE0-D3(BJ)": 88.9, "r²SCAN-D4": 88.6}, {"member": "Si(CH3)3(N(CH3)2) + N2H4 → Si(CH3)2(N(CH3)2)(NHNH2) + CH4", "ωB97M-V": 187.5, "PW6B95-D3(BJ)": 188.3, "PBE0-D3(BJ)": 179.6, "r²SCAN-D4": 174.3}, {"member": "Si(CH3)3(N(CH3)2) + PH3 → CH3N(CH3)Si(CH3)2PH2 + CH4", "ωB97M-V": 264.4, "PW6B95-D3(BJ)": 252.2, "PBE0-D3(BJ)": 239.6, "r²SCAN-D4": 240.0}, {"member": "Si(CH3)3(N(CH3)2) + Si2H6 → CH3N(CH3)Si(CH3)2SiH3 + SiH3CH3", "ωB97M-V": 328.9, "PW6B95-D3(BJ)": 312.4, "PBE0-D3(BJ)": 313.4, "r²SCAN-D4": 321.7}, {"member": "Si(CH3)3(N(CH3)2) + Si2H6 → SiH(CH3)2(N(CH3)2) + CH3SiH2SiH3", "ωB97M-V": 273.7, "PW6B95-D3(BJ)": 259.3, "PBE0-D3(BJ)": 257.1, "r²SCAN-D4": 262.2}, {"member": "Si(CH3)3(N(CH3)2) + SiCl(CH3)3 → SiCl(CH3)2(N(CH3)2) + Si(CH3)4", "ωB97M-V": 213.9, "PW6B95-D3(BJ)": 211.2, "PBE0-D3(BJ)": 206.6, "r²SCAN-D4": 209.5}, {"member": "Si(CH3)3(N(CH3)2) + SiH2Cl2 → SiCl(CH3)2(N(CH3)2) + SiH2ClCH3", "ωB97M-V": 177.1, "PW6B95-D3(BJ)": 168.4, "PBE0-D3(BJ)": 176.7, "r²SCAN-D4": 179.7}, {"member": "Si(CH3)3(N(CH3)2) + SiH3N(CH3)2 → Si(CH3)2(N(CH3)2)2 + SiH3CH3", "ωB97M-V": 198.1, "PW6B95-D3(BJ)": 194.1, "PBE0-D3(BJ)": 200.7, "r²SCAN-D4": 205.2}, {"member": "Si(CH3)3(N(CH3)2) + SiH4 → CH3N(CH3)Si(CH3)2SiH3 + CH4", "ωB97M-V": 304.9, "PW6B95-D3(BJ)": 289.6, "PBE0-D3(BJ)": 275.4, "r²SCAN-D4": 279.1}, {"member": "Si(CH3)3(N(CH3)2) + Zn(C2H5)2 → Si(CH2CH3)(CH3)2(N(CH3)2) + Zn(C2H5)(CH3)", "ωB97M-V": 148.2, "PW6B95-D3(BJ)": 140.8, "PBE0-D3(BJ)": 146.8, "r²SCAN-D4": 145.4}], "agreement": {"margin": 4.0, "all methods": {"on_each_member's_sign": {"agree": 21, "disagree": 0}, "on_each_pair's_order": {"agree": 198, "disagree": 4, "too_close_to_tell": 8}}, "PW6B95-D3(BJ) against ωB97M-V": {"on_each_member's_sign": {"agree": 21, "disagree": 0}, "on_each_pair's_order": {"agree": 201, "disagree": 2, "too_close_to_tell": 7}, "mean_difference": -7.17, "mean_absolute_difference_as_percent_of_the_mean_size": 4.2, "mean_absolute_difference_in_changes_between_members_as_percent_of_their_mean_size": 6.6}, "PBE0-D3(BJ) against ωB97M-V": {"on_each_member's_sign": {"agree": 21, "disagree": 0}, "on_each_pair's_order": {"agree": 201, "disagree": 0, "too_close_to_tell": 9}, "mean_difference": -10.1, "mean_absolute_difference_as_percent_of_the_mean_size": 5.9, "mean_absolute_difference_in_changes_between_members_as_percent_of_their_mean_size": 10.2}, "r²SCAN-D4 against ωB97M-V": {"on_each_member's_sign": {"agree": 21, "disagree": 0}, "on_each_pair's_order": {"agree": 201, "disagree": 1, "too_close_to_tell": 8}, "mean_difference": -11.2, "mean_absolute_difference_as_percent_of_the_mean_size": 6.9, "mean_absolute_difference_in_changes_between_members_as_percent_of_their_mean_size": 9.9}}}]}